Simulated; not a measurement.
{"formula": "Ba2YO3Br", "space_group": "P4/nmm", "property": "elastic stiffness", "method": {"name": "r²SCAN, from the stresses under strains of about 1% with the atoms relaxed, at 0 K", "program": "dft", "known_error": "In our tests of r²SCAN on semiconductors and insulators without moments, the bulk modulus was typically 6% from the measured one (167 crystals), and the shear modulus 4%, mostly too high (57)."}, "notes": ["The constants are the independent ones, in Voigt's notation, with x along a and y in the plane of a and b.", "The first three moduli are a polycrystal's, as Hill's means of Reuss's and Voigt's bounds, and they give the sound speeds and the Debye temperature. The hydrostatic bulk modulus is a single crystal's, in the limit of zero pressure. The minimum conductivity is Cahill's estimate of what vibrations alone would carry in the same solid fully disordered, at high temperature, and isn't the crystal's.", "An elastically stable crystal can still have unstable vibrations.", "The remaining notes are on the crystal's structure and ground state.", "The gap in r²SCAN is typically 20 to 30% too narrow, by our tests."], "structure": {"origin_choice": 2, "cell": {"a": 4.42, "c": 15.29}, "sites": [["Ba", "2c", 0.25, 0.25, 0.092], ["Ba", "2c", 0.25, 0.25, 0.3411], ["Y", "2c", 0.25, 0.25, 0.7888], ["O", "2c", 0.25, 0.25, 0.9289], ["O", "4f", 0.75, 0.25, 0.233], ["Br", "2c", 0.25, 0.25, 0.5769]], "relaxed_in": "r²SCAN", "starting_structure": "a guess, made by putting other elements into another crystal's structure, and relaxing or resizing it with learned potentials"}, "values": {"bulk_modulus_GPa": 59.0, "shear_modulus_GPa": 33.5, "young_modulus_GPa": 84.4, "poisson_ratio": 0.26, "elastically_stable": true, "elastic_constants_GPa": {"C11": 121, "C12": 54.8, "C13": 31.9, "C33": 75.6, "C44": 27.3, "C66": 52.8}, "density_g_per_cm3": 5.46, "hydrostatic_bulk_modulus_GPa": 56.4, "bulk_modulus_bounds_GPa": [56.4, 61.6], "shear_modulus_bounds_GPa": [32.2, 34.7], "universal_anisotropy_index": 0.48, "bulk_over_shear_modulus": 1.76, "young_moduli_along_x_y_z_GPa": [91.3, 91.3, 64.0], "linear_compressibilities_along_x_y_z_per_TPa": [3.89, 3.89, 9.94], "longitudinal_sound_speed_km_per_s": 4.35, "transverse_sound_speed_km_per_s": 2.47, "mean_sound_speed_km_per_s": 2.75, "debye_temperature_K": 295, "minimum_lattice_thermal_conductivity_W_per_m_K": 0.67}, "ground_state": {"method": "r²SCAN", "program": "dft", "energy_above_hull_meV_per_atom": 0, "magnetic_order": "none"}, "run_times": {"this_property": ["r²SCAN relaxation in a fixed cell for the elastic constants, 4 runs (14 atoms, 64 k-points): from 13 s (6 steps) to 37 s (8 steps) on 16 vCPUs (Intel Xeon), summing to 99 s.", "r²SCAN relaxation in a fixed cell for the elastic constants (14 atoms, 64 k-points, 2 steps): 16 s on 4 vCPUs (Intel Xeon).", "Together these used 27 vCPU-minutes."]}}